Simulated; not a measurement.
{"formula": "RaCrN2", "space_group": "Cmce", "property": "Bader charges", "method": {"name": "r²SCAN, with Bader's analysis of the density", "program": "our DFT code", "known_error": "In our tests on over 100 crystals, our DFT code's and VASP's mean charges of an element differed by 0.01 e in the median, and by about 0.3 e at most, in perchlorates, where our DFT code's match a calculation with all the electrons."}, "notes": ["Sites are numbered by element in the order of the structure's list, and are given only where an element's atoms differ by 0.05 e or more.", "A Bader charge is not an oxidation state: in a salt it's usually smaller, and in an alloy it also counts how the atoms share the space.", "Our own script averages the atoms' charges, and gives any maximum of the density on a bond between two like atoms of a non-metal or metalloid to those atoms.", "Electrons between the atoms, as in an electride, count as an atom's unless the density has a maximum there.", "The values leave out spin–orbit coupling.", "The remaining notes are on the crystal's structure and ground state.", "Nearly all the compounds of Ra from which the hull is built are copies of like elements' compounds, so a missing competing phase is likelier than usual.", "r²SCAN can give a metal moments that are too large, or that the real one lacks, and can choose the wrong order."], "caution": "The crystal's structure or ground state is in some doubt; see the notes after the results.", "values": {"mean_charges_e": {"Ra": 1.47, "Cr": 1.53, "N": -1.5}, "charges_of_unlike_sites_e": {"N1": -1.47, "N2": -1.53}, "mean_basin_volumes_Å3": {"Ra": 27.9, "Cr": 8.8, "N": 16.0}}, "structure": {"cell": {"a": 5.883, "b": 11.713, "c": 7.974}, "sites": [["Ra", "8f", 0, 0.1601, 0.0666], ["Cr", "8f", 0, 0.0494, 0.6373], ["N", "8e", 0.25, 0.4093, 0.25], ["N", "8f", 0, 0.1058, 0.4188]], "relaxed_in": "r²SCAN", "starting_structure": "a guess, made by putting other elements into another crystal's structure, with its cell estimated from like compounds, by learned potentials and a fit to DFT's volumes"}, "ground_state": {"method": "r²SCAN", "program": "our DFT code", "energy_above_hull_meV_per_atom": 12, "magnetic_order": "antiferromagnetic"}, "notes_on_the_results": {"notes": ["The remaining notes are on the crystal's structure and ground state.", "The ground state's bands, in r²SCAN, touch or overlap only slightly, and that functional can close a real gap."]}, "run_times": {"this_property": ["Our DFT code, r²SCAN single point with Bader charges (32 atoms, 180 k-points, spin-polarised): 52 s on 16 vCPUs (AMD EPYC)."]}}